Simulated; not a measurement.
{"formula": "MgCu2P4", "space_group": "Fddd", "property": "Bader charges", "method": {"name": "r²SCAN, with Bader's analysis of the density", "program": "our DFT code", "known_error": "In our tests on over 100 crystals, our DFT code's and VASP's mean charges of an element differed by 0.01 e in the median, and by about 0.3 e at most, in perchlorates, where our DFT code's match a calculation with all the electrons."}, "notes": ["A Bader charge is not an oxidation state: in a salt it's usually smaller, and in an alloy it also counts how the atoms share the space.", "Our own script averages the atoms' charges, and gives any maximum of the density on a bond between two like atoms of a non-metal or metalloid to those atoms."], "caution": "The crystal's structure or ground state is in some doubt; see the notes after the results.", "values": {"mean_charges_e": {"Mg": 1.62, "Cu": 0.32, "P": -0.56}, "mean_basin_volumes_Å3": {"Mg": 6.9, "Cu": 13.8, "P": 20.4}}, "structure": {"origin_choice": 2, "cell": {"a": 4.511, "b": 10.222, "c": 20.12}, "sites": [["Mg", "8a", 0.125, 0.125, 0.125], ["Cu", "16g", 0.125, 0.125, 0.4972], ["P", "32h", 0.0159, 0.2876, 0.5761]], "relaxed_in": "r²SCAN", "starting_structure": "a guess, made by putting other elements into another crystal's structure, and relaxing or resizing it with learned potentials"}, "ground_state": {"method": "r²SCAN", "program": "our DFT code", "energy_above_hull_meV_per_atom": 70, "magnetic_order": "none"}, "notes_on_the_results": {"notes": ["The remaining notes are on the crystal's structure and ground state.", "In r²SCAN, a gap as narrow as this crystal's is often half the real one, or less."]}, "run_times": {"this_property": ["Our DFT code, r²SCAN single point with Bader charges (14 atoms, 160 k-points): 21 s on 4 vCPUs (AMD EPYC)."]}}